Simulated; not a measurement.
{"material": "Cmcm ZrSi(010) on P4/nmm LaCuOS(101)", "family": "metals on semiconductors and insulators", "design": {"substrate": "LaCuOS", "film": "ZrSi", "fit": 1}, "method": "One abrupt interface between two stoichiometric slabs in vacuum, at 0 K, with the film strained to the substrate. Indices are on the axes of each space group's standard setting. Each crystal was relaxed beforehand in r²SCAN+rVV10 in VASP. The learned potential PET-MAD ranked its faces and endings, and with D3 chose the arrangement, and but for magnetic metals and some other magnets set the film's thinning and inner displacements and each slab's far face, which DFT holds as they are. r²SCAN+rVV10 in our DFT code (PAW, 480 eV, dipole correction) relaxed up to 6 Å on each side of the interface, and the same atoms of each slab alone, for up to three pairs of endings. The values are those of the pair with the highest work of separation less the cost of its two cuts, which is the potential's less what the bare slabs gain in DFT. Band edges are those of the unstrained bulk crystals in HSE06, plus any spin–orbit shift from r²SCAN in VASP, lined up by the atoms' potentials in each slab's middle, and followed to the interface along any field there.", "check_against_measurements": {"summary": "The barriers were compared with published measurements on 249 pairs, whatever face was measured and with a pair's two barriers related by its measured gap, and were 0.45 eV off for electrons and 0.53 for holes (root mean square), with the largest misses on wide gaps. Their differences between two substrates under one metal beat predicting none, though for electrons only narrowly without the gaps of over 5 eV, but those between two metals on one substrate didn't: they were 0.44 eV off against 0.38, though 70% of those measured at 0.2 eV or more had the right sign. The works were compared with those of 62 pairs, mostly from liquid drops on ceramics or glass and then raised by 28% (the median by which the solid metals' calculated surface energies exceed their liquids' measured surface tensions), and were 0.76 J/m² too high on average, most of all on nitrides, SiC and diamond, and their differences were worse than predicting none (1.04 against 0.54 J/m²). The dipole is unchecked. Where two metals' barriers were calculated to differ by 0.65 eV or more, the measured difference was typically a third of that, so a ranking of metals is the calculation's, and may not hold in real contacts. The 25 electron barriers that were calculated at 0.6 eV or less, with 1.5 eV or more for holes, were 0.5 eV too low on average. About a fifth of the library was added after this comparison: most of its magnets, ordered alloys and semimetals, every crystal of over 24 atoms, and those with Pr, Nd or a noble gas. Eleven electron barriers with those metals, seven of them Cr's, were then 0.77 eV off, or 0.43 without Cr on BN, which was 2.2 eV too low. Three more were stopped unfinished.", "properties": {"electron barrier": {"bar": "missed, with an error in a change of substrate of 0.63 eV, against a bar of 0.40 and 1.31 for predicting no change", "least_change_taken_as_resolved": "0.65 eV"}, "hole barrier": {"bar": "missed, with an error in a change of substrate of 0.80 eV, against a bar of 0.40 and 1.71 for predicting no change", "least_change_taken_as_resolved": "0.8 eV"}}, "failed": {"a barrier's change between two metals on one substrate": "an error of 0.44 eV, against a bar of 0.40 and 0.38 for predicting no change", "work of separation": "an error in a change of 1.04 J/m², against a bar of 0.45 and 0.54 for predicting no change"}}, "known_limit": "Against measurements of liquid metals on crystals with a gap, this method's works of separation did worse than predicting no change. They are those of ideal, clean faces, and can be many times the measured ones, above all on diamond, SiC and nitrides.", "warnings": ["Nothing tests how far the two crystals would react in time, or whether this interface could be grown. Other faces, endings or oxygen contents can give very different values."], "caution": "Some of these results are doubtful; see the notes after them.", "substrate": {"formula": "LaCuOS", "space_group": "P4/nmm", "lattice_lengths_A": [3.965, 3.965, 8.464], "face": "(101)", "cells_in_the_ending": 1, "outer_planes_before_relaxing": "S, CuO at 0.6 Å, La at 1.1 Å, La at 1.8 Å", "on_the_relaxed_bare_face": "each element's outermost atom lies at a depth of 0.0 Å for S, 0.3 Å for O, 0.8 Å for La and 0.8 Å for Cu", "hse06_gap_eV": 2.86, "r2scan_rvv10_gap_without_spin_orbit_coupling_eV": 1.91, "spin_orbit_coupling_included": true, "bare_ionisation_energy_eV": 5.22, "bare_electron_affinity_eV": 2.36}, "film": {"formula": "ZrSi", "space_group": "Cmcm", "lattice_lengths_A": [3.763, 9.933, 3.751], "face": "(010)", "cells_in_the_ending": 1, "outer_planes_before_relaxing": "Si, Zr at 0.7 Å, Zr at 2.7 Å", "on_the_relaxed_bare_face": "each element's outermost atom lies at a depth of 0.0 Å for Si and 0.6 Å for Zr", "note": "The lattice lengths are the unstrained crystal's, and the bare levels the strained film's.", "bare_work_function_eV": 4.59}, "fit": "8 cells of ZrSi(010) on 3 of LaCuOS(101), with [10-1] along [1-1-1], in 111.2 Å² and 240 atoms; the film is strained by +3.5% and −4.9% in the plane and +0.4% along its normal", "values": {"electron_barrier_eV": 1.34, "hole_barrier_eV": 1.52, "work_of_separation_J_per_m2": 1.08, "shortest_distance_across_A": 1.77, "interface_dipole_eV": 0.89}, "standard_errors": {}, "definitions": {"electron_barrier_eV": "The substrate's conduction edge less the Fermi level.", "hole_barrier_eV": "The Fermi level less the substrate's valence edge.", "work_of_separation_J_per_m2": "The energy to part the interface into two relaxed slabs, with the film still strained.", "shortest_distance_across_A": "The shortest distance between an atom of the substrate and one of the film.", "interface_dipole_eV": "How far joining raises the film's levels against the substrate's, from where a common vacuum level puts them."}, "search": ["the learned potential PET-MAD, with D3's dispersion, relaxed 32 placings of 2 pairs of endings, and has a work of separation of 1.18 J/m² for this one", "LaCuOS ends, before relaxing and in one cell of its face, in S, CuO at 0.6 Å, La at 1.1 Å, La at 1.8 Å", "ZrSi ends, before relaxing and in one cell of its face, in Si, Zr at 0.7 Å, Zr at 2.7 Å"], "other_endings": ["in the same DFT with LaCuOS ending in La, CuO at 0.5 Å, S at 1.1 Å, S at 1.8 Å, which ranks 0.61 J/m² behind: electron barrier 2.24 eV, hole barrier 0.61 eV, dipole +1.82 eV and work of separation 0.52 J/m², with a bare ionisation energy of 3.39 eV for LaCuOS and Si–O nearest across (its joined cell's furthest atom, of Cu, moved 0.42 Å; less sure, for charge in r²SCAN's own bands)"], "bonding": "shortest distance across 1.77 Å (Si–O, the film's atom first); contacts within 1.17 times their covalent radii and 0.7 Å of both atoms' shortest: Si–O 0.9 per nm² at 1.77 Å, Zr–O 1.8 per nm² at 2.03–2.24 Å, Si–S 0.9 per nm² at 2.32 Å, Si–Cu 4.5 per nm² at 2.32–2.45 Å, Zr–Cu 3.6 per nm² at 2.59–2.98 Å, Zr–S 2.7 per nm² at 2.69–2.98 Å, Si–La 2.7 per nm² at 3.01–3.30 Å", "structure": {"cell_A": [[3.965, 9.347, 0.0], [-11.894, 0.0, 0.0], [0.0, 0.0, 50.4]], "symbols": "S Cu O La La Cu O S S Cu O La La Cu O S S Cu O La La Cu O S S Cu O La La Cu O S S Cu O La La Cu O S S Cu O La La Cu O S S Cu O La La Cu O S S Cu O La La Cu O S S Cu O La La Cu O S S Cu O La La Cu O S S Cu O La La Cu O S S Cu O La La Cu O S S Cu O La La Cu O S S Cu O La La Cu O S S Cu O La La Cu O S S Cu O La La Cu O S S Cu O La La Cu O S S Cu O La La Cu O S Si Zr Zr Si Si Zr Zr Si Si Zr Zr Si Si Zr Zr Si Si Zr Zr Si Si Zr Zr Si Si Zr Zr Si Si Zr Zr Si Si Zr Zr Si Si Zr Zr Si Si Zr Zr Si Si Zr Zr Si Si Zr Zr Si Si Zr Zr Si Si Zr Zr Si Si Zr Zr Si Si Zr Zr Si Si Zr Zr Si Si Zr Zr Si Si Zr Zr Si Si Zr Zr Si Si Zr Zr Si Si Zr Zr Si Si Zr Zr Si", "substrate_atoms": 144, "positions_from_the_learned_potential_A": [[-7.92, 1.3, 7.48], [-5.94, 0.56, 8.26], [-7.93, 4.82, 7.84], [-5.95, 3.73, 8.3], [-7.93, 6.77, 9.15], [-7.93, 1.07, 9.84], [-5.95, 5.68, 9.62], [-5.94, 9.02, 10.39], [-7.92, 3.1, 10.94], [-5.95, 1.81, 11.48], [-7.93, 6.44, 11.44], [-5.95, 5.32, 12.01], [-7.93, 8.44, 12.73], [-7.93, 2.62, 13.27], [-5.95, 7.29, 13.27], [-5.95, 1.4, 13.84], [-7.93, 4.68, 14.49], [-5.95, 3.46, 15.06], [-7.93, 8.13, 15.06], [-5.95, 6.99, 15.6], [-7.93, 0.78, 16.32], [-7.93, 4.3, 16.86], [-5.95, 8.98, 16.86], [-5.95, 3.08, 17.43], [-7.93, 6.36, 18.08], [-5.95, 5.14, 18.65], [-7.93, 0.47, 18.65], [-5.95, 8.67, 19.19], [-7.93, 2.46, 19.91], [-7.93, 5.98, 20.45], [-5.95, 1.31, 20.45], [-5.95, 4.76, 21.02], [-7.93, 8.04, 21.67], [-5.95, 6.82, 22.24], [-7.93, 2.15, 22.24], [-5.95, 1.0, 22.78], [-7.92, 4.07, 23.52], [-8.0, 7.65, 23.98], [-5.9, 2.95, 24.1], [-6.0, 6.36, 24.52], [-7.93, 0.36, 25.17], [-5.97, 8.57, 25.37], [-7.84, 3.66, 25.87], [-5.85, 2.68, 26.49], [-7.94, 5.72, 27.0], [-4.79, 9.18, 28.26], [-5.83, 4.85, 27.79], [-6.53, 8.1, 27.53], [-3.96, 1.3, 7.48], [-1.98, 0.56, 8.26], [-3.97, 4.82, 7.84], [-1.99, 3.73, 8.3], [-3.97, 6.77, 9.15], [-3.96, 1.07, 9.84], [-1.98, 5.68, 9.62], [-1.98, 9.02, 10.39], [-3.96, 3.1, 10.94], [-1.98, 1.81, 11.48], [-3.96, 6.44, 11.44], [-1.98, 5.32, 12.01], [-3.96, 8.44, 12.73], [-3.96, 2.62, 13.27], [-1.98, 7.29, 13.27], [-1.98, 1.4, 13.84], [-3.96, 4.68, 14.49], [-1.98, 3.46, 15.06], [-3.96, 8.13, 15.06], [-1.98, 6.99, 15.6], [-3.96, 0.78, 16.32], [-3.96, 4.3, 16.86], [-1.98, 8.98, 16.86], [-1.98, 3.08, 17.43], [-3.96, 6.36, 18.08], [-1.98, 5.14, 18.65], [-3.96, 0.47, 18.65], [-1.98, 8.67, 19.19], [-3.96, 2.46, 19.91], [-3.96, 5.98, 20.45], [-1.98, 1.31, 20.45], [-1.98, 4.76, 21.02], [-3.96, 8.04, 21.67], [-1.98, 6.82, 22.24], [-3.96, 2.15, 22.24], [-1.98, 1.0, 22.78], [-3.98, 4.12, 23.49], [-3.96, 7.67, 23.95], [-1.99, 3.0, 24.11], [-1.99, 6.43, 24.64], [-3.99, 0.39, 25.46], [-1.99, 8.57, 25.7], [-3.94, 3.9, 25.93], [-2.04, 2.66, 26.42], [-4.16, 6.09, 26.91], [-3.26, 0.07, 27.96], [-2.33, 4.98, 28.13], [-2.48, 8.27, 28.04], [0.01, 1.3, 7.48], [-9.91, 0.56, 8.26], [-0.0, 4.82, 7.84], [-9.92, 3.73, 8.3], [-0.0, 6.77, 9.15], [0.0, 1.07, 9.84], [1.98, 5.68, 9.62], [1.99, 9.02, 10.39], [0.01, 3.1, 10.94], [-9.91, 1.81, 11.48], [0.0, 6.44, 11.44], [1.98, 5.32, 12.01], [-0.0, 8.44, 12.73], [0.0, 2.62, 13.27], [1.98, 7.29, 13.27], [-9.91, 1.4, 13.84], [0.0, 4.68, 14.49], [-9.91, 3.46, 15.06], [0.0, 8.13, 15.06], [1.98, 6.99, 15.6], [-0.0, 0.78, 16.32], [0.0, 4.3, 16.86], [1.98, 8.98, 16.86], [-9.91, 3.08, 17.43], [0.0, 6.36, 18.08], [1.98, 5.14, 18.65], [0.0, 0.47, 18.65], [1.98, 8.67, 19.19], [0.0, 2.46, 19.91], [0.0, 5.98, 20.45], [-9.91, 1.31, 20.45], [1.98, 4.76, 21.02], [0.0, 8.04, 21.67], [1.98, 6.82, 22.24], [0.0, 2.15, 22.24], [-9.91, 1.0, 22.78], [0.02, 4.09, 23.54], [-0.02, 7.63, 23.99], [-9.94, 2.95, 24.13], [1.93, 6.32, 24.53], [-0.13, 0.46, 25.16], [1.94, 8.5, 25.56], [-0.02, 3.81, 26.09], [-9.87, 2.54, 26.48], [-0.25, 5.89, 27.02], [-0.45, 0.1, 27.56], [-9.39, 4.21, 27.97], [1.86, 7.47, 27.64], [-0.49, 2.74, 42.92], [-2.97, 3.91, 42.36], [-0.49, 2.74, 40.2], [-2.97, 3.91, 39.58], [-1.23, 4.49, 38.02], [-2.23, 2.16, 37.34], [-1.23, 4.49, 35.27], [-2.23, 2.16, 34.58], [-0.49, 2.74, 33.05], [-2.95, 3.93, 32.31], [-0.4, 2.69, 30.35], [-2.83, 3.88, 29.41], [-1.98, 6.25, 42.92], [-4.46, 7.41, 42.36], [-1.98, 6.25, 40.2], [-4.45, 7.42, 39.58], [-2.72, 8.0, 38.02], [-3.71, 5.66, 37.34], [-2.72, 8.0, 35.27], [-3.71, 5.66, 34.58], [-1.98, 6.26, 33.02], [-4.46, 7.4, 32.46], [-2.02, 6.31, 30.18], [-4.55, 7.28, 29.88], [1.49, 7.41, 42.92], [-0.99, 8.58, 42.36], [1.49, 7.41, 40.2], [-0.99, 8.59, 39.58], [0.75, 9.17, 38.02], [-0.24, 6.83, 37.34], [0.75, 9.17, 35.27], [-0.24, 6.83, 34.58], [1.48, 7.44, 33.02], [-0.98, 8.6, 32.35], [1.49, 7.41, 30.2], [-0.87, 8.69, 29.59], [-3.96, 1.57, 42.92], [-6.44, 2.74, 42.36], [-3.96, 1.57, 40.2], [-6.44, 2.74, 39.58], [-4.7, 3.33, 38.02], [-5.7, 0.99, 37.34], [-4.7, 3.32, 35.27], [-5.69, 0.99, 34.58], [-3.96, 1.59, 33.02], [-6.43, 2.72, 32.41], [-3.96, 1.69, 30.24], [-6.53, 2.56, 29.7], [-5.45, 5.08, 42.92], [-7.93, 6.25, 42.36], [-5.45, 5.08, 40.2], [-7.92, 6.25, 39.58], [-6.19, 6.83, 38.02], [-7.18, 4.49, 37.34], [-6.19, 6.83, 35.27], [-7.18, 4.49, 34.58], [-5.44, 5.05, 32.99], [-7.94, 6.24, 32.49], [-5.57, 4.94, 29.94], [-7.94, 6.25, 29.94], [-7.43, 0.4, 42.92], [-9.91, 1.57, 42.36], [-7.43, 0.4, 40.2], [-9.91, 1.58, 39.58], [-8.17, 2.16, 38.02], [-5.2, 9.17, 37.34], [-8.17, 2.16, 35.27], [-5.2, 9.17, 34.58], [-7.43, 0.4, 33.08], [-9.9, 1.56, 32.4], [-7.37, 0.29, 30.41], [-9.78, 1.51, 29.67], [-8.92, 3.91, 42.92], [0.5, 5.08, 42.36], [-8.91, 3.91, 40.2], [0.5, 5.08, 39.58], [2.23, 5.66, 38.02], [1.24, 3.33, 37.34], [2.23, 5.66, 35.27], [1.24, 3.32, 34.58], [-8.92, 3.89, 33.01], [0.5, 5.08, 32.45], [-9.01, 3.95, 29.95], [0.37, 5.1, 29.83], [-6.94, 8.58, 42.92], [-1.48, 0.4, 42.36], [-6.93, 8.58, 40.2], [-1.48, 0.41, 39.58], [0.25, 0.99, 38.02], [3.22, 8.0, 37.34], [0.25, 0.99, 35.27], [3.23, 8.0, 34.58], [-6.94, 8.59, 33.01], [-1.49, 0.42, 32.34], [-6.95, 8.59, 30.14], [-1.53, 0.51, 29.59]], "relaxed_positions_A": [[-7.92, 1.3, 7.48], [-5.94, 0.56, 8.26], [-7.93, 4.82, 7.84], [-5.95, 3.73, 8.3], [-7.93, 6.77, 9.15], [-7.93, 1.07, 9.84], [-5.95, 5.68, 9.62], [-5.94, 9.02, 10.39], [-7.92, 3.1, 10.94], [-5.95, 1.81, 11.48], [-7.93, 6.44, 11.44], [-5.95, 5.32, 12.01], [-7.93, 8.44, 12.73], [-7.93, 2.62, 13.27], [-5.95, 7.29, 13.27], [-5.95, 1.4, 13.84], [-7.93, 4.68, 14.49], [-5.95, 3.46, 15.06], [-7.93, 8.13, 15.06], [-5.95, 6.99, 15.6], [-7.93, 0.78, 16.32], [-7.93, 4.3, 16.86], [-5.95, 8.98, 16.86], [-5.95, 3.08, 17.43], [-7.93, 6.36, 18.08], [-5.95, 5.14, 18.65], [-7.93, 0.47, 18.65], [-5.95, 8.67, 19.19], [-7.93, 2.46, 19.91], [-7.93, 5.98, 20.45], [-5.95, 1.31, 20.45], [-5.95, 4.76, 21.02], [-7.93, 8.04, 21.67], [-5.95, 6.82, 22.24], [-7.93, 2.15, 22.24], [-5.95, 1.0, 22.78], [-7.91, 4.06, 23.58], [-8.04, 7.66, 24.02], [-5.9, 2.96, 24.13], [-5.99, 6.34, 24.53], [-7.94, 0.35, 25.16], [-5.99, 8.52, 25.36], [-7.83, 3.66, 25.91], [-5.84, 2.71, 26.56], [-7.91, 5.74, 27.05], [-4.78, 9.17, 28.44], [-5.8, 4.91, 27.81], [-6.53, 8.21, 27.54], [-3.96, 1.3, 7.48], [-1.98, 0.56, 8.26], [-3.97, 4.82, 7.84], [-1.99, 3.73, 8.3], [-3.97, 6.77, 9.15], [-3.96, 1.07, 9.84], [-1.98, 5.68, 9.62], [-1.98, 9.02, 10.39], [-3.96, 3.1, 10.94], [-1.98, 1.81, 11.48], [-3.96, 6.44, 11.44], [-1.98, 5.32, 12.01], [-3.96, 8.44, 12.73], [-3.96, 2.62, 13.27], [-1.98, 7.29, 13.27], [-1.98, 1.4, 13.84], [-3.96, 4.68, 14.49], [-1.98, 3.46, 15.06], [-3.96, 8.13, 15.06], [-1.98, 6.99, 15.6], [-3.96, 0.78, 16.32], [-3.96, 4.3, 16.86], [-1.98, 8.98, 16.86], [-1.98, 3.08, 17.43], [-3.96, 6.36, 18.08], [-1.98, 5.14, 18.65], [-3.96, 0.47, 18.65], [-1.98, 8.67, 19.19], [-3.96, 2.46, 19.91], [-3.96, 5.98, 20.45], [-1.98, 1.31, 20.45], [-1.98, 4.76, 21.02], [-3.96, 8.04, 21.67], [-1.98, 6.82, 22.24], [-3.96, 2.15, 22.24], [-1.98, 1.0, 22.78], [-3.97, 4.11, 23.54], [-3.94, 7.66, 23.97], [-1.99, 2.99, 24.14], [-1.99, 6.42, 24.66], [-4.02, 0.41, 25.23], [-1.99, 8.6, 25.78], [-3.92, 3.91, 25.97], [-2.05, 2.63, 26.45], [-4.13, 6.1, 26.99], [-3.18, 0.04, 28.22], [-2.26, 4.95, 28.2], [-2.47, 8.36, 28.08], [0.01, 1.3, 7.48], [-9.91, 0.56, 8.26], [-0.0, 4.82, 7.84], [-9.92, 3.73, 8.3], [-0.0, 6.77, 9.15], [0.0, 1.07, 9.84], [1.98, 5.68, 9.62], [1.99, 9.02, 10.39], [0.01, 3.1, 10.94], [-9.91, 1.81, 11.48], [0.0, 6.44, 11.44], [1.98, 5.32, 12.01], [0.0, 8.44, 12.73], [0.0, 2.62, 13.27], [1.98, 7.29, 13.27], [-9.91, 1.4, 13.84], [0.0, 4.68, 14.49], [-9.91, 3.46, 15.06], [0.0, 8.13, 15.06], [1.98, 6.99, 15.6], [0.0, 0.78, 16.32], [0.0, 4.3, 16.86], [1.98, 8.98, 16.86], [-9.91, 3.08, 17.43], [0.0, 6.36, 18.08], [1.98, 5.14, 18.65], [0.0, 0.47, 18.65], [1.98, 8.67, 19.19], [0.0, 2.46, 19.91], [0.0, 5.98, 20.45], [-9.91, 1.31, 20.45], [1.98, 4.76, 21.02], [0.0, 8.04, 21.67], [1.98, 6.82, 22.24], [0.0, 2.15, 22.24], [-9.91, 1.0, 22.78], [0.02, 4.08, 23.58], [-0.01, 7.65, 24.04], [-9.94, 2.94, 24.16], [1.94, 6.31, 24.54], [-0.15, 0.42, 25.13], [1.86, 8.55, 25.65], [-0.03, 3.77, 26.13], [-9.86, 2.5, 26.51], [-0.23, 5.82, 27.1], [-0.59, -0.03, 27.61], [-9.4, 4.2, 27.97], [1.83, 7.47, 27.68], [-0.47, 2.77, 43.08], [-2.94, 3.93, 42.53], [-0.46, 2.77, 40.36], [-2.94, 3.94, 39.74], [-1.21, 4.52, 38.19], [-2.2, 2.18, 37.5], [-1.21, 4.52, 35.43], [-2.2, 2.18, 34.74], [-0.46, 2.77, 33.2], [-2.91, 3.96, 32.42], [-0.37, 2.75, 30.51], [-2.89, 3.94, 29.51], [-1.96, 6.27, 43.08], [-4.43, 7.44, 42.53], [-1.95, 6.27, 40.36], [-4.43, 7.44, 39.74], [-2.7, 8.02, 38.19], [-3.69, 5.69, 37.5], [-2.69, 8.02, 35.43], [-3.69, 5.69, 34.74], [-1.94, 6.28, 33.14], [-4.41, 7.44, 32.61], [-1.97, 6.32, 30.29], [-4.48, 7.3, 29.99], [1.51, 7.44, 43.08], [-0.96, 8.61, 42.53], [1.52, 7.44, 40.36], [-0.96, 8.61, 39.74], [0.77, 9.19, 38.19], [-0.22, 6.86, 37.5], [0.77, 9.19, 35.43], [-0.22, 6.86, 34.74], [1.51, 7.46, 33.14], [-0.96, 8.63, 32.49], [1.53, 7.44, 30.35], [-0.89, 8.72, 29.73], [-3.94, 1.6, 43.08], [-6.41, 2.77, 42.53], [-3.93, 1.6, 40.36], [-6.41, 2.77, 39.74], [-4.68, 3.35, 38.19], [-5.67, 1.02, 37.5], [-4.68, 3.35, 35.43], [-5.67, 1.01, 34.74], [-3.92, 1.62, 33.15], [-6.4, 2.75, 32.54], [-3.93, 1.73, 30.35], [-6.48, 2.63, 29.79], [-5.42, 5.1, 43.08], [-7.9, 6.27, 42.53], [-5.42, 5.1, 40.36], [-7.9, 6.27, 39.74], [-6.16, 6.86, 38.19], [-7.16, 4.52, 37.5], [-6.16, 6.86, 35.43], [-7.16, 4.52, 34.74], [-5.41, 5.08, 33.12], [-7.92, 6.26, 32.62], [-5.55, 4.99, 30.04], [-7.94, 6.24, 30.03], [-7.41, 0.43, 43.08], [-9.88, 1.6, 42.53], [-7.4, 0.43, 40.36], [-9.88, 1.6, 39.74], [-8.15, 2.18, 38.19], [-5.17, 9.19, 37.5], [-8.15, 2.18, 35.43], [-5.17, 9.19, 34.74], [-7.4, 0.43, 33.23], [-9.88, 1.58, 32.54], [-7.36, 0.37, 30.56], [-9.82, 1.51, 29.81], [-8.89, 3.94, 43.08], [0.52, 5.1, 42.53], [-8.89, 3.94, 40.36], [0.53, 5.11, 39.74], [2.26, 5.69, 38.19], [1.27, 3.35, 37.5], [2.26, 5.69, 35.43], [1.27, 3.35, 34.74], [-8.89, 3.91, 33.15], [0.52, 5.11, 32.58], [-9.0, 3.93, 29.94], [0.43, 5.13, 29.95], [-6.91, 8.61, 43.08], [-1.46, 0.43, 42.53], [-6.91, 8.61, 40.36], [-1.46, 0.43, 39.74], [0.28, 1.01, 38.19], [3.25, 8.02, 37.5], [0.28, 1.01, 35.43], [3.25, 8.02, 34.74], [-6.92, 8.61, 33.14], [-1.46, 0.45, 32.46], [-6.9, 8.55, 30.26], [-1.42, 0.55, 29.7]], "largest_force_eV_per_A": 0.032}, "notes_on_the_results": {"warnings": ["The crystals have begun to react or mix, and the values include that. These atoms have lost at least half of their shortest bonds to their own crystal, and are bonded to the other: 1 Cu of LaCuOS (from S to Si)."]}, "run_times": ["structure search with the learned potential PET-MAD and D3 (240 atoms): 403 s on 16 vCPUs (AMD EPYC).", "r²SCAN+rVV10 potentials and edges of a bulk crystal in our DFT code (8 atoms): 4 s on 16 vCPUs (AMD EPYC).", "HSE06 band edges of a bulk crystal in our DFT code (8 atoms): 9 s on 16 vCPUs (AMD EPYC).", "r²SCAN+rVV10 relaxation of a slab in our DFT code, 5 runs (96 to 240 atoms): 86 to 1,609 s each on 16 vCPUs (AMD EPYC).", "r²SCAN+rVV10 single point of a slab in our DFT code, 2 runs (240 atoms): 845 to 959 s each on 60 vCPUs (Intel Xeon).", "r²SCAN+rVV10 single point of a slab in our DFT code, 3 runs (96 to 144 atoms): 105 to 372 s each on 16 vCPUs (AMD EPYC)."]}